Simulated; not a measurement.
{"title": "Ordered monolayers of R–SH (R = undec-10-enyl) on bare GaN(10-10)", "method": "Plane-wave PAW DFT in VASP 6.6.1, at 0 K with no vibrations. rev-vdW-DF2 relaxed the structures, and r²SCAN+rVV10, optB88-vdW and BEEF-vdW are single points on those. The three vdW-DFs use VASP's recommended PAW datasets at 500 eV, and r²SCAN+rVV10 harder ones at 600 eV. The single points have real-space projectors, a dipole correction and on a metal a finer mesh of k-points than the relaxations. Smearing is Gaussian, of 0.15 eV on a metal and otherwise 0.03, and energies are extrapolated to none. At each density, rigid molecules with extended chains were packed from random starts, the learned potential PET-MAD-S with D3 relaxed and varied the best of those, and DFT relaxed the lowest few. The free molecule is the lowest of up to four conformers, with its chain extended. A second search on the potential began from the lowest arrangements of the heads and their protons that it had found with ethyl tails. Where a layer seemed to lie too high it had a further start, which was built from a like layer with another tail or on a like face, or came from a longer search on the potential.", "known_errors": "This kind of calculation missed our marks against measured monolayers, each of which was compared at its measured density, or else at the one with the lowest energy per molecule. For 33 layers the change of work function was off by 0.5 to 0.6 eV (69 to 87%, by the functional), mostly too negative, which is about as poor as guessing one value. Only 8 of those were measured from a clean face, and there rev-vdW-DF2 was off by 0.4 eV (56%). The tilts of 22 were off by 23° (109%), mostly too large. The thicknesses of 13 were off by 18%, and the densities of 18 by 19%, both mostly too small. The energies are unchecked. A second, harder search of 55 random layers found a packing over 0.1 eV lower for 3 of them, by up to 0.3 eV (16%). It moved their changes of work function, which depend strongly on the packing, by about 0.14 eV (12%) on average, and by up to 1.6 eV. Finer k-points moved 16 layers' energies by at most 0.02 eV (0.3% on average). The layer is a perfect crystal with at most three molecules in its cell, on a flat face. So small a cell can space the heads unevenly, which overstates a layer's crowding. A real layer has disordered chains, domains and pinholes, and may rebuild the face, as thiolates do on Cu, Ag and Au by binding adatoms. The search started from the stated form of the head, with acidic protons free to move, so another form may be lower. No barrier to forming the layer, or to its falling apart, was calculated. The energies leave out the entropy that a gas loses on binding, and any solvent, so they don't by themselves say which density forms. ", "face": {"name": "bare GaN(10-10)", "made": "The slab was cut from the bulk crystal, with 4 bilayers and a bare, relaxed back. The lowest 2 are held. It keeps the lattice constants of r²SCAN+rVV10, and was relaxed again in each layer's own cell."}, "molecule": {"formula": "C₁₁H₂₂S", "smiles": "SCCCCCCCCCC=C", "R": "undec-10-enyl"}, "equation": "R–SH → RS* + H*", "notation": "* marks what is on the face, and a negative energy is downhill from the clean face and the gas. The H* is on one of the face's anions. A tilt is from the face's normal, and the thickness runs from the clean face's highest atom to each molecule's highest, both other than H, and is averaged over the cell's molecules. The change of work function is that of the vacuum level over the face, against that under the slab. It leaves out band bending.", "layers": [{"molecules_per_nm²": 4.06, "area_per_molecule_Å²": 24.7, "molecules_in_the_cell": 2, "k_points": "2×3", "energy_of_the_equation_per_molecule_eV": {"rev-vdW-DF2": -3.5, "r²SCAN+rVV10": -3.73, "optB88-vdW": -3.93, "BEEF-vdW": -3.08}, "energy_per_area_in_rev-vdW-DF2_eV_per_nm²": -14.2, "change_of_work_function_eV": {"rev-vdW-DF2": -0.64, "r²SCAN+rVV10": -0.57, "optB88-vdW": -0.63, "BEEF-vdW": -0.52}, "tilt_of_each_tail_degrees": [46, 44], "thickness_Å": 11.9, "gauche_bonds_within_the_cell's_tails": 0, "each_molecule's_bonds_to_the_face_Å": ["S–Ga 2.26", "S–Ga 2.39, S–Ga 2.60"], "packings_relaxed_with_the_potential": 457, "DFT's_other_packings_above_it_eV_per_molecule": [0.02, 0.05]}, {"molecules_per_nm²": 3.04, "area_per_molecule_Å²": 32.9, "molecules_in_the_cell": 1, "k_points": "3×3", "energy_of_the_equation_per_molecule_eV": {"rev-vdW-DF2": -3.57, "r²SCAN+rVV10": -3.82, "optB88-vdW": -3.99, "BEEF-vdW": -3.12}, "energy_per_area_in_rev-vdW-DF2_eV_per_nm²": -10.9, "change_of_work_function_eV": {"rev-vdW-DF2": -0.06, "r²SCAN+rVV10": 0.02, "optB88-vdW": -0.05, "BEEF-vdW": 0.06}, "tilt_of_each_tail_degrees": [58], "thickness_Å": 9.3, "gauche_bonds_within_the_cell's_tails": 0, "each_molecule's_bonds_to_the_face_Å": ["S–Ga 2.25"], "packings_relaxed_with_the_potential": 235, "DFT's_other_packings_above_it_eV_per_molecule": [0.02, 0.13, 0.18]}, {"molecules_per_nm²": 2.43, "area_per_molecule_Å²": 41.1, "molecules_in_the_cell": 2, "k_points": "2×2", "energy_of_the_equation_per_molecule_eV": {"rev-vdW-DF2": -3.45, "r²SCAN+rVV10": -3.67, "optB88-vdW": -3.85, "BEEF-vdW": -3.11}, "energy_per_area_in_rev-vdW-DF2_eV_per_nm²": -8.4, "change_of_work_function_eV": {"rev-vdW-DF2": -0.7, "r²SCAN+rVV10": -0.66, "optB88-vdW": -0.69, "BEEF-vdW": -0.6}, "tilt_of_each_tail_degrees": [66, 66], "thickness_Å": 8.1, "gauche_bonds_within_the_cell's_tails": 0, "each_molecule's_bonds_to_the_face_Å": ["S–Ga 2.27", "S–Ga 2.38, S–Ga 2.62"], "packings_relaxed_with_the_potential": 450, "DFT's_other_packings_above_it_eV_per_molecule": [0.09, 0.09, 0.09]}], "between_the_densities": {"molecules_per_nm²_with_the_lowest_energy_per_molecule": {"rev-vdW-DF2": 3.04, "r²SCAN+rVV10": 3.04, "optB88-vdW": 3.04, "BEEF-vdW": 3.04}, "one_density_is_within_0.05_eV_of_the_lowest_in_every_method": true, "energy_of_each_added_molecule_eV": {"from 2.43 to 3.04 per nm²": {"rev-vdW-DF2": -4.1, "r²SCAN+rVV10": -4.4, "optB88-vdW": -4.6, "BEEF-vdW": -3.2}, "from 3.04 to 4.06 per nm²": {"rev-vdW-DF2": -3.3, "r²SCAN+rVV10": -3.4, "optB88-vdW": -3.8, "BEEF-vdW": -2.9}}, "note": "An added molecule's energy is a small difference between two layers, which magnifies their errors several times."}, "structure_of_one_layer": {"molecules_per_nm²": 4.06, "cell_Å": [[8.376, 4.547, 0.0], [-2.469, 4.547, 0.0], [0.0, 0.0, 42.0]], "atoms_Å": ["Ga 4.11 2.42 1.25 held", "N 3.26 3.99 1.00 held", "Ga 4.36 5.29 1.80 held", "N 3.43 7.00 1.88 held", "Ga 5.57 3.05 3.78 held", "N 4.65 4.75 3.73 held", "Ga 5.75 6.06 4.62 held", "N 4.81 7.78 4.65 held", "Ga 4.51 8.35 6.50", "N 6.07 5.52 6.48", "Ga -1.24 2.27 7.45", "N -2.17 4.00 7.45", "Ga -2.47 4.57 9.28", "N -0.97 1.71 9.35", "Ga 0.16 3.02 10.29", "N -0.76 4.74 10.18", "Ga 6.90 3.93 1.25 held", "N 6.05 5.51 1.00 held", "Ga -1.23 2.26 1.80 held", "N -2.16 3.97 1.88 held", "Ga -0.01 0.02 3.78 held", "N -0.94 1.72 3.73 held", "Ga 0.16 3.03 4.62 held", "N -0.77 4.75 4.65 held", "Ga -1.07 5.32 6.52", "N 0.46 2.48 6.53", "Ga 1.56 3.80 7.47", "N 0.62 5.51 7.46", "Ga 0.39 6.10 9.35", "N 1.88 3.24 9.37", "Ga 3.00 4.66 10.15", "N 2.05 6.27 10.22", "Ga 1.32 0.90 1.25 held", "N 0.46 2.48 1.00 held", "Ga 1.56 3.78 1.80 held", "N 0.64 5.49 1.88 held", "Ga 2.78 1.54 3.78 held", "N 1.86 3.24 3.73 held", "Ga 2.95 4.55 4.62 held", "N 2.02 6.26 4.65 held", "Ga 1.71 6.82 6.51", "N 3.23 3.98 6.48", "Ga 4.35 5.31 7.35", "N 3.43 7.02 7.40", "Ga 3.06 7.54 9.26", "N 4.67 4.73 9.14", "Ga 5.66 6.02 10.20", "N 4.81 7.77 10.16", "S 0.26 2.36 12.45", "C 0.99 3.87 13.22", "C 0.08 4.46 14.30", "C 0.71 5.70 14.93", "C -0.16 6.35 16.01", "C 0.49 7.57 16.65", "C -0.35 8.22 17.74", "C 0.32 9.43 18.39", "C -0.49 10.02 19.54", "C 0.22 11.19 20.23", "C -0.44 11.62 21.51", "C -0.61 12.88 21.91", "H 1.97 3.58 13.65", "H 1.18 4.63 12.44", "H -0.89 4.73 13.85", "H -0.12 3.70 15.07", "H 1.69 5.44 15.38", "H 0.93 6.45 14.14", "H -1.14 6.62 15.57", "H -0.38 5.60 16.80", "H 0.72 8.32 15.86", "H 1.48 7.29 17.07", "H -1.34 8.51 17.33", "H -0.57 7.47 18.53", "H 1.32 9.13 18.76", "H 0.50 10.21 17.62", "H -0.67 9.23 20.29", "H -1.48 10.35 19.19", "H 1.26 10.88 20.46", "H 0.31 12.06 19.55", "H -0.78 10.80 22.16", "H -0.27 13.72 21.30", "H -1.08 13.13 22.87", "S 2.25 9.45 12.09", "C 1.47 10.66 13.21", "C 2.39 11.67 13.90", "C 1.61 12.37 15.02", "C 2.36 13.51 15.71", "C 1.52 14.14 16.83", "C 2.20 15.31 17.54", "C 1.33 15.92 18.64", "C 1.99 17.11 19.34", "C 1.11 17.73 20.43", "C 1.75 18.93 21.08", "C 1.96 19.08 22.39", "H 0.67 11.17 12.65", "H 0.98 10.03 13.98", "H 3.28 11.16 14.31", "H 2.77 12.41 13.18", "H 0.66 12.76 14.60", "H 1.31 11.61 15.78", "H 3.31 13.13 16.13", "H 2.63 14.28 14.97", "H 1.26 13.36 17.57", "H 0.55 14.48 16.41", "H 3.16 14.98 17.96", "H 2.45 16.09 16.79", "H 0.36 16.24 18.21", "H 1.09 15.14 19.39", "H 2.25 17.88 18.59", "H 2.95 16.79 19.79", "H 0.15 18.04 19.97", "H 0.86 16.98 21.20", "H 2.08 19.72 20.40", "H 1.66 18.31 23.11", "H 2.44 19.97 22.79", "H -0.94 5.08 11.14", "H 4.61 8.05 11.13"]}, "run_times": ["rev-vdW-DF2 relaxation of a molecule in VASP, with the learned potential PET-MAD-S choosing the steps, 4 runs (34 atoms): 273 to 756 s each on 32 vCPUs (AMD EPYC).", "single points of a molecule in VASP, in rev-vdW-DF2, optB88-vdW, BEEF-vdW (34 atoms): 406 s on 32 vCPUs (AMD EPYC).", "single points of a molecule in VASP, in r²SCAN+rVV10 (34 atoms): 473 s on 32 vCPUs (Intel Xeon).", "search over packings with the learned potential PET-MAD-S and D3, 12 runs (66 to 148 atoms): 314 to 1,582 s each on 32 vCPUs (AMD EPYC, Intel Xeon).", "rev-vdW-DF2 relaxation in VASP, with the learned potential PET-MAD-S choosing the steps, 14 runs (66 to 148 atoms): 225 to 2,470 s each on 32 vCPUs (AMD EPYC, Intel Xeon).", "rev-vdW-DF2 relaxation in VASP, with the learned potential PET-MAD-S choosing the steps, 6 runs (32 to 48 atoms): 296 to 571 s each on 16 vCPUs (AMD EPYC).", "single points in VASP, in rev-vdW-DF2, optB88-vdW, BEEF-vdW, 4 runs (66 to 148 atoms): 329 to 2,449 s each on 32 vCPUs (AMD EPYC, Intel Xeon).", "single points in VASP, in r²SCAN+rVV10, 6 runs (32 to 148 atoms): 812 to 11,312 s each on 32 vCPUs (AMD EPYC, Intel Xeon).", "single points in VASP, in rev-vdW-DF2, with spin, 3 runs (66 to 148 atoms): 289 to 2,026 s each on 32 vCPUs (AMD EPYC, Intel Xeon).", "single points in VASP, in rev-vdW-DF2, optB88-vdW, BEEF-vdW, 2 runs (32 to 48 atoms): 647 to 1,354 s each on 16 vCPUs (AMD EPYC).", "search over packings with the learned potential PET-MAD-S and D3, 6 runs (41 to 66 atoms): 248 to 394 s each on 16 vCPUs (AMD EPYC, Intel Xeon)."]}